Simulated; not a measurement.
{"subject": "Segregation of Zn to the Σ7 (0001) twist boundary of Ru (hcp)", "series": ["Guests at the Σ7 (0001) twist boundary of Ru (hcp), in which the guest changes", "Zn at the grain boundaries of Ru (hcp), in which the boundary changes", "Zn at the Σ7 (0001) twist boundary of hcp metals, in which the host changes"], "method": "Plane-wave PAW r²SCAN, at a cutoff of 450 eV, with no spin–orbit coupling, zero-point energy or entropy. The periodic cell has 252 sites and one guest for every 1.33 nm² of the boundary, 12.4 Å from its images. Its size is fixed, and its second boundary, whose atoms are held, is 12.9 Å away. The learned potential PET-MAD proposed forms at the boundary from 21 starts. r²SCAN relaxed 6 of those forms, mostly the likeliest to be lowest. The perfect crystal, in a cell of 96 sites, was searched likewise. The starts had the guest both on sites and in holes, and an atom that it replaces goes to the perfect crystal. A guest beside a vacancy wasn't tried, and a large one may lie lower there. Relaxations ran to 0.015 eV/Å, looser than the program's default, on 4 k-points with a Gaussian smearing of 0.25 eV. Each energy is a single point on 20 k-points, at a smearing of 0.15 eV, with a search for lower electronic states, extrapolated to no smearing. In those the program solves a few k-points and interpolates to the rest, which isn't its default, and the search's trials take a coarser mesh. The other cells' meshes are about as dense. The other methods are such single points on r²SCAN's lowest structures, scaled to their own volume of Ru: PBEsol (360 eV, lengths × 0.9954) and RPBE (360 eV, lengths × 1.0116). Neighbours are an element's atoms up to 1.25 times as far as its nearest. A segregation energy is a form's energy less that of the guest's lowest form in the perfect crystal, so a negative one means that the boundary binds it. Whether the guest would dissolve or precipitate isn't tested.", "known_errors": "In our tests on 14 cases in metals, twice the area moved the lowest segregation energy by 0.04 eV on average (6% of the mean size, and at most 0.20 eV), and the change in the work of separation by 0.05 eV on average (5% of the mean size, and at most 0.39 eV). Harder searches on other potentials found a form over 0.05 eV lower, in the bulk or at the boundary, in none of 40 random cases, and on the faces in 1 of 40.", "lab_check": "This sort missed its lab check, of segregation energies in metals. Differences between guests' enthalpies in one metal were off by 0.43 eV, or 139% of their measured size. The median of three of our higher-energy boundaries stood for a polycrystal. Ours is the lowest site's energy at 0 K, while a measurement is made hot, and averages over many sites.", "clean_boundary": {"method": "r²SCAN", "crystal": "hcp", "sigma": 7, "disorientation_deg": 21.79, "energy_J_m2": 1.159, "excess_volume_A": 0.14, "work_of_separation_J_m2": 4.52, "roomiest_hole_radius_A": 1.98, "roomiest_hole_radius_in_the_bulk_A": 1.89, "repeat_in_coincidence_cells": 1, "found_by": "A search of 5,149 trials on interatomic potentials, ranked by the learned PET-MAD, varied the grains' slide, the boundary's number of atoms and its repeat, at the crystal's composition. r²SCAN relaxed the lowest candidates, and this is the lowest of those that ended soundly, or the simplest that ties with it. Another form lies within 3% of its energy."}, "in_the_perfect_crystal": [{"form": "in place of Ru", "r²SCAN": {"site_without_the_guest": {"neighbours": "12 Ru at a mean 2.67 Å", "Voronoi_volume_A3": 13.5}, "guest_to_neighbours_A": {"Ru": [2.67, 2.67, 2.67, 2.67, 2.67, 2.67, 2.72, 2.72, 2.72, 2.72, 2.72, 2.72]}, "guest_Voronoi_volume_A3": 13.8, "largest_move_of_the_host_A": 0.03, "guest_Bader_charge_e": 0.32}}], "at_the_boundary": [{"form": "in place of Ru, 1.2 Å from the plane", "such_places_per_nm2": 13.54, "r²SCAN": {"site_without_the_guest": {"neighbours": "12 Ru at a mean 2.71 Å", "Voronoi_volume_A3": 14.0}, "guest_to_neighbours_A": {"Ru": [2.58, 2.68, 2.69, 2.69, 2.69, 2.69, 2.71, 2.71, 2.77, 2.79, 2.8, 3.05]}, "guest_Voronoi_volume_A3": 14.4, "largest_move_of_the_host_A": 0.06, "guest_Bader_charge_e": 0.3}}, {"form": "in place of Ru, 1.2 Å from the plane (the roomiest site)", "such_places_per_nm2": 13.54, "r²SCAN": {"site_without_the_guest": {"neighbours": "10 Ru at a mean 2.65 Å", "Voronoi_volume_A3": 14.1}, "guest_to_neighbours_A": {"Ru": [2.48, 2.6, 2.63, 2.66, 2.68, 2.71, 2.76, 2.77, 2.78, 2.79, 3.09]}, "guest_Voronoi_volume_A3": 14.5, "guest_Bader_charge_e": 0.29}}, {"form": "in place of Ru, 1.1 Å from the plane", "such_places_per_nm2": 4.51, "r²SCAN": {"site_without_the_guest": {"neighbours": "12 Ru at a mean 2.69 Å", "Voronoi_volume_A3": 13.8}, "guest_to_neighbours_A": {"Ru": [2.69, 2.69, 2.7, 2.7, 2.71, 2.71, 2.71, 2.71, 2.71, 2.76, 2.76, 2.76]}, "guest_Voronoi_volume_A3": 14.1, "largest_move_of_the_host_A": 0.05, "guest_Bader_charge_e": 0.29}}, {"form": "in place of Ru, 3.3 Å from the plane (the tightest site)", "such_places_per_nm2": 4.51, "r²SCAN": {"site_without_the_guest": {"neighbours": "12 Ru at a mean 2.66 Å", "Voronoi_volume_A3": 13.3}, "guest_to_neighbours_A": {"Ru": [2.65, 2.65, 2.65, 2.67, 2.67, 2.67, 2.7, 2.7, 2.7, 2.71, 2.71, 2.71]}, "guest_Voronoi_volume_A3": 13.6, "largest_move_of_the_host_A": 0.05, "guest_Bader_charge_e": 0.33}}, {"form": "in place of Ru, 3.3 Å from the plane", "such_places_per_nm2": 13.54, "r²SCAN": {"site_without_the_guest": {"neighbours": "12 Ru at a mean 2.66 Å", "Voronoi_volume_A3": 13.4}, "guest_to_neighbours_A": {"Ru": [2.6, 2.65, 2.66, 2.68, 2.68, 2.69, 2.7, 2.7, 2.71, 2.71, 2.73, 2.76]}, "guest_Voronoi_volume_A3": 13.7, "largest_move_of_the_host_A": 0.08, "guest_Bader_charge_e": 0.33}}, {"form": "in place of Ru, 3.2 Å from the plane", "such_places_per_nm2": 13.54, "r²SCAN": {"site_without_the_guest": {"neighbours": "12 Ru at a mean 2.67 Å", "Voronoi_volume_A3": 13.4}, "guest_to_neighbours_A": {"Ru": [2.6, 2.63, 2.65, 2.66, 2.67, 2.68, 2.69, 2.7, 2.72, 2.72, 2.75, 2.76]}, "guest_Voronoi_volume_A3": 13.7, "largest_move_of_the_host_A": 0.14, "guest_Bader_charge_e": 0.33}}], "cohesion": {"method": "The cell is parted at the weakest cut that was found for the clean boundary (others may be as weak) by 13 Å of vacuum, with a dipole correction, and relaxed. The change in the work of separation is the guest's energy on the faces less that in its lowest form at the boundary (Rice and Wang's measure), so a positive one strengthens it and a negative one embrittles it. This is ideal brittle parting, with no plasticity, and it matters only as far as the guest gathers there. r²SCAN relaxed 3 of the potential's forms on the faces.", "lab_check": "This sort passed its lab check, of the sign of a guest's effect on cohesion in metals. Most of those measurements are loose, and the size of the change is unchecked.", "with_the_guest_in_its_lowest_form_on_or_just_under_either_face": {"form": "in place of Ru, 0.2 Å beyond the outermost plane of a face", "r²SCAN": {"site_without_the_guest": {"neighbours": "9 Ru at a mean 2.66 Å"}, "guest_to_neighbours_A": {"Ru": [2.75, 2.75, 2.76, 2.76, 2.76, 2.76, 2.77, 2.78, 2.78]}, "largest_move_of_the_host_A": 0.06, "guest_Bader_charge_e": 0.23, "change_in_work_function_eV": -0.03, "segregation_energy_eV": -1.35}, "change_in_work_of_separation_eV_per_guest": {"r²SCAN": -0.69, "PBEsol": -0.73, "RPBE": -0.7}, "at_this_coverage": {"r²SCAN": {"J_m2": -0.08, "percent_of_the_clean_work": -1.8}}, "agreement": "The methods agree on the sign. In r²SCAN, PBEsol and RPBE it lowers the work of separation of the boundary. They span 0.04 eV, or 5% of the largest."}, "with_the_guest_left_where_that_cut_finds_it": "the same form"}, "structure": {"about": "The lowest form at the boundary, relaxed in r²SCAN, in Å, from the guest outwards. The boundary is normal to z.", "cell": [[12.392, 0.0, 0.0], [-6.196, 10.732, 0.0], [0.0, 0.0, 25.844]], "atoms": "Zn 0.00 0.00 0.00; Ru -1.26 0.00 2.26; Ru 1.41 0.51 -2.22; Ru -1.81 -1.98 -0.08; Ru 2.64 -0.50 -0.05; Ru -0.33 -1.52 -2.19; Ru 1.73 2.07 -0.06; Ru -1.24 1.02 -2.19; Ru 1.45 0.54 2.23; Ru -1.03 2.57 -0.08; Ru 0.89 -2.64 -0.07; Ru -2.75 0.53 -0.01; Ru 0.51 -1.97 2.27; Ru -0.26 2.55 2.27; Ru 2.31 -2.03 -2.15; Ru 0.52 3.04 -2.16; Ru -3.01 -1.01 -2.16; Ru -2.16 -2.59 2.29; Ru 3.22 -1.53 2.26; Ru -2.98 2.05 2.24; Ru -0.06 0.01 -4.28; Ru -0.04 1.02 4.34; Ru 2.31 3.09 2.26; Ru -3.89 -0.48 2.24; Ru 4.06 0.02 -2.16; Ru 3.18 2.57 -2.17; Ru 0.87 4.55 -0.09; Ru 3.49 -3.06 0.00; Ru 0.52 -4.10 -2.17; Ru 4.39 1.61 -0.10; Ru -2.13 -3.55 -2.17; Ru -0.95 -1.53 4.35; Ru -3.88 1.54 -2.17; Ru -1.00 -4.61 -0.10; Ru -2.14 3.60 -2.17; Ru -3.60 3.08 -0.07; Ru 4.04 0.98 2.28; Ru -4.50 -1.53 -0.06; Ru 1.73 -1.01 4.35; Ru 2.60 -0.50 -4.30; Ru 1.72 2.05 -4.29; Ru 0.83 -2.56 -4.30; Ru -2.71 0.52 -4.28; Ru -0.95 2.56 -4.30; Ru -1.83 -2.03 -4.31; Ru -0.28 -4.60 2.28; Ru -2.69 0.52 4.38; Ru 2.31 -4.06 2.24; Ru 5.17 -1.04 -0.09; Ru 2.60 1.54 4.35; Ru 3.47 4.07 0.00; Ru 1.68 -5.10 -0.07; Ru -5.30 0.97 -0.10; Ru -3.57 -4.04 -0.07; Ru -1.80 5.16 -0.10; Ru -2.16 4.56 2.28; Ru -1.81 3.06 4.35; Ru 0.85 -3.55 4.34; Ru 0.52 5.19 2.28; Ru 0.85 3.60 4.35; Ru 4.96 -2.56 -2.16; Ru 3.18 -4.59 -2.16; Ru -3.60 -2.03 4.35; Ru 2.31 5.12 -2.16; Ru -5.67 -0.52 -2.16; Ru 4.39 -0.52 4.35; Ru -1.81 -4.10 4.35; Ru 3.48 -3.06 -4.27; Ru -2.98 -5.10 2.24; Ru 4.37 1.54 -4.30; Ru -5.68 1.61 2.27; Ru 0.83 4.60 -4.29; Ru -0.95 -4.59 -4.30; Ru -4.48 -1.53 -4.28; Ru -3.60 3.07 -4.29; Ru 3.49 -3.06 4.39; Ru 5.92 -1.03 2.28; Ru 4.96 -3.59 2.25; Ru -1.23 0.01 6.47; Ru -0.34 -1.53 -6.44; Ru 1.43 0.52 6.46; Ru 1.42 0.52 -6.46; Ru -1.23 1.03 -6.45; Ru -4.77 4.10 2.18; Ru -4.78 4.10 -2.21; Ru -4.46 2.57 4.34; Ru 0.54 -2.03 6.48; Ru 5.25 -1.02 -4.30; Ru 3.48 4.10 -4.27; Ru 1.72 -5.10 -4.29; Ru -5.35 0.03 4.34; Ru -3.60 -4.08 -4.29; Ru -1.82 5.12 -4.30; Ru 3.50 4.10 4.39; Ru -5.36 1.02 -4.30; Ru -0.34 2.56 6.48; Ru 6.15 -3.59 -0.06; Ru 2.31 -2.04 -6.44; Ru 0.53 3.07 -6.43; Ru -6.53 2.05 -2.16; Ru -3.01 -1.01 -6.44; Ru -6.24 3.56 -0.07; Ru -2.12 -2.55 6.48; Ru 3.19 -1.53 6.47; Ru -3.00 2.05 6.47; Ru 2.32 3.07 6.47; Ru -3.88 -0.50 6.47; Ru 4.07 0.01 -6.44; Ru -3.60 5.12 4.35; Ru 3.19 2.56 -6.45; Ru 0.53 -4.09 -6.44; Ru -2.12 -3.57 -6.44; Ru -2.12 3.59 -6.44; Ru -3.89 1.54 -6.45; Ru 4.08 1.02 6.49; Ru -0.34 -4.59 6.48; Ru 6.15 -2.56 4.35; Ru 2.31 -4.08 6.47; Ru 5.87 -5.10 -2.16; Ru -2.12 4.60 6.48; Ru 0.54 5.12 6.48; Ru 6.14 -3.57 -4.29; Ru -6.25 3.58 -4.29; Ru 7.62 -3.06 -2.21; Ru 7.62 -3.06 2.19; Ru 5.24 -5.10 4.35; Ru 4.96 -2.55 -6.45; Ru 3.19 -4.59 -6.45; Ru -7.43 3.57 2.25; Ru 2.31 5.12 -6.45; Ru -0.05 0.02 -8.56; Ru -5.66 -0.51 -6.44; Ru -7.15 2.06 4.35; Ru -0.05 1.03 8.63; Ru -5.66 1.55 6.48; Ru -3.00 -5.11 6.47; Ru 5.86 -1.02 6.49; Ru -0.94 -1.53 8.62; Ru 1.72 -1.01 8.63; Ru -6.24 4.60 4.35; Ru 4.97 -3.57 6.47; Ru -2.71 0.52 -8.53; Ru 2.59 -0.51 -8.58; Ru 1.72 2.04 -8.58; Ru 0.84 -2.57 -8.58; Ru -1.81 -2.02 -8.58; Ru -0.96 2.56 -8.58; Ru -7.44 4.59 -2.17; Ru -4.77 4.10 6.46; Ru -4.78 4.09 -6.47; Ru -2.70 0.52 8.65; Ru 2.60 1.54 8.63; Ru -1.82 3.07 8.62; Ru 0.84 -3.56 8.62; Ru 0.84 3.59 8.62; Ru -6.54 2.05 -6.44; Ru -3.59 -2.04 8.63; Ru 4.38 -0.51 8.62; Ru 3.49 -3.06 -8.53; Ru -1.82 -4.09 8.62; Ru 4.38 1.56 -8.58; Ru 0.84 4.59 -8.57; Ru -0.96 -4.59 -8.58; Ru -4.47 -1.53 -8.57; Ru -3.60 3.07 -8.58; Ru 3.49 -3.06 8.65; Ru -4.47 2.56 8.63; Ru 3.49 4.09 -8.53; Ru 5.85 -5.10 -6.44; Ru 5.24 -1.02 -8.58; Ru 1.72 -5.11 -8.57; Ru 7.93 -4.58 4.35; Ru -5.36 0.01 8.62; Ru -3.60 -4.09 -8.57; Ru -1.81 5.14 -8.57; Ru -5.35 1.01 -8.58; Ru 3.49 4.09 8.65; Ru 7.62 -3.06 6.46; Ru 7.62 -3.06 -6.47; Ru -7.42 3.59 6.47; Ru -3.59 5.12 8.63; Ru -0.28 -1.51 -10.64; Ru -1.24 1.04 -10.68; Ru 1.42 0.52 10.72; Ru -1.23 0.02 10.76; Ru 1.42 0.52 -10.74; Ru -7.43 4.60 -6.45; Ru 6.15 -2.55 8.63; Ru 0.53 -2.02 10.76; Ru -0.33 2.56 10.76; Ru 0.52 3.01 -10.64; Ru 2.30 -2.05 -10.68; Ru -2.98 -1.01 -10.68; Ru 6.14 -3.56 -8.57; Ru -6.25 3.59 -8.57; Ru -2.13 -2.57 10.76; Ru 5.26 -5.10 8.62; Ru 3.19 -1.53 10.76; Ru -3.01 2.04 10.76; Ru -7.14 2.05 8.62; Ru 4.03 0.06 -10.64; Ru -2.16 -3.52 -10.64; Ru 2.32 3.07 10.76; Ru 0.52 -4.15 -10.64; Ru 3.21 2.56 -10.68; Ru -3.88 -0.51 10.76; Ru -2.16 3.64 -10.64; Ru -3.89 1.52 -10.68; Ru 4.07 1.01 10.76; Ru -6.24 4.60 8.63; Ru -0.33 -4.59 10.76; Ru 2.32 -4.09 10.76; Ru -2.13 4.59 10.76; Ru 0.53 5.13 10.76; Ru 4.95 -2.53 -10.68; Ru 2.30 5.10 -10.68; Ru 3.21 -4.59 -10.68; Ru -5.68 -0.57 -10.64; Ru -5.67 1.56 10.76; Ru -3.01 -5.11 10.76; Ru 5.87 -1.02 10.76; Ru 4.96 -3.56 10.76; Ru -4.77 4.09 10.72; Ru -4.77 4.09 -10.74; Ru 7.92 -4.59 8.63; Ru -6.47 2.06 -10.64; Ru -0.04 1.04 12.86; Ru -1.01 -1.51 12.83; Ru 1.70 -1.01 12.86; Ru 5.92 -5.09 -10.64; Ru 2.61 1.52 12.86; Ru -2.71 0.52 12.92; Ru -1.80 3.01 12.83; Ru 0.88 -3.52 12.83; Ru 0.88 3.64 12.83; Ru 7.62 -3.06 10.72; Ru -3.58 -2.05 12.86; Ru 7.62 -3.06 -10.74; Ru -7.43 3.59 10.76; Ru 4.40 -0.57 12.83; Ru -1.80 -4.15 12.83; Ru 3.49 -3.06 12.92; Ru -7.44 4.62 -10.68; Ru -4.49 2.56 12.86; Ru -5.32 0.06 12.83; Ru 3.49 4.09 12.92; Ru -3.58 5.10 12.86; Ru 6.15 -2.53 12.86; Ru 5.19 -5.09 12.83; Ru -7.20 2.06 12.83; Ru -6.24 4.62 12.86; Ru 7.90 -4.59 12.86"}, "run_times": ["relaxations with the learned potential PET-MAD, which propose the guest's sites, 3 runs (96 to 252 atoms): 134 to 424 s each on 16 vCPUs (AMD EPYC, Intel Xeon).", "r²SCAN relaxation, 3 runs (96 to 97 atoms): 79 to 293 s each on 8 vCPUs (AMD EPYC).", "r²SCAN single point, with a search for lower electronic states, in the DFT code, 2 runs (96 atoms): 659 to 870 s each on 8 vCPUs (AMD EPYC).", "PBEsol stresses of the perfect crystal, for its lattice, in the DFT code (2 atoms): 13 s on 16 vCPUs (AMD EPYC).", "PBEsol single point, with a search for lower electronic states, in the DFT code, 2 runs (96 atoms): 295 to 427 s each on 8 vCPUs (AMD EPYC).", "RPBE stresses of the perfect crystal, for its lattice, in the DFT code (2 atoms): 13 s on 16 vCPUs (AMD EPYC).", "RPBE single point, with a search for lower electronic states, in the DFT code, 2 runs (96 atoms): 255 to 439 s each on 8 vCPUs (AMD EPYC).", "r²SCAN relaxation, 8 runs (252 atoms): 466 to 893 s each on 16 vCPUs (AMD EPYC, AMD EPYC 9755, Intel Xeon).", "r²SCAN single point, with a search for lower electronic states, in the DFT code (252 atoms): 1,792 s on 32 vCPUs (AMD EPYC).", "r²SCAN single point, with a search for lower electronic states, in the DFT code, 7 runs (252 atoms): 82 to 156 s each on one H100.", "PBEsol single point, with a search for lower electronic states, in the DFT code, 2 runs (252 atoms): 41 to 61 s each on one H100.", "PBEsol single point, with a search for lower electronic states, in the DFT code, 2 runs (252 atoms): 43 to 59 s each on one H200.", "RPBE single point, with a search for lower electronic states, in the DFT code, 2 runs (252 atoms): 45 to 64 s each on one H100.", "RPBE single point, with a search for lower electronic states, in the DFT code, 2 runs (252 atoms): 46 to 59 s each on one H200.", "r²SCAN relaxation (252 atoms): 26 s on one H200.", "r²SCAN relaxation, 4 runs (252 to 253 atoms): 22 to 28 s each on one H100.", "r²SCAN single point, with a search for lower electronic states, in the DFT code (252 atoms): 132 s on one H200."]}